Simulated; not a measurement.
{"formula": "Sr6(Te2O6)(TeO3)2Br4", "space_group": "C2/m", "property": "orbital make-up of the electronic states", "method": {"name": "r²SCAN, with Löwdin's projections of the states", "program": "our DFT code", "known_error": "In our tests on 61 crystals, our DFT code and VASP agreed within 0.05 eV on a centre and 1 point on a share nine times in ten, but another choice of orbitals often changes a share by 10 to 60% of itself, and typically moves a centre by 0.1 eV, or by 0.3 for an early metal's d and 0.7 for a metal's p."}, "notes": ["Our DFT code projects the states on free atoms' orbitals, made orthogonal by Löwdin's method, and our own script averages over energy, so counts and shares are approximate.", "A shell's centre is the mean energy of the middle 80% of its filled states, over all its element's atoms, and its marks are the means around their 10% and 90% points. Its count includes its share of the bonds, so a formally empty shell has one too.", "What a shell has below the lowest energy that is counted, as in the 2s bands of N, O and F, is left out, so its count can be short.", "Energies are from the valence-band top, and states are counted down to −12 eV, or −17 for Te 5s. A shell may have gaps between its marks, so its centre is a mean and needn't be a level. Weight in a distant band can pull a mark far out, and the centre too.", "The shares of the highest filled and the lowest empty state are means over any states that are degenerate with them. Those within 0.3 eV can differ, since a flatter band nearby can outweigh that state.", "The rest of the states lies in shells that aren't named, such as most elements' outer s, or in no orbital, as between the atoms. Most metals' empty p shells aren't projected on, so their neighbours' counts and shares take in part of that weight.", "The empty d shell of Sr is projected on for the shares, and not for the counts.", "The d shell of Sr is wide enough to take in part of the neighbours' states, so its weight in the filled states can be too high.", "These states are calculated without spin–orbit coupling, which would split Br 4p and Te 5p.", "The remaining notes are on the crystal's structure and ground state.", "The gap in r²SCAN is typically 20 to 30% too narrow, by our tests."], "values": {"filled_shells": {"Te 5s": {"electrons_per_atom": 1.3, "centre_eV": -8.09, "lower_mark_eV": -10.1, "upper_mark_eV": -0.8}, "Te 5p": {"electrons_per_atom": 2.0, "centre_eV": -3.93, "lower_mark_eV": -5.2, "upper_mark_eV": -1.0}, "Br 4p": {"electrons_per_atom": 5.7, "centre_eV": -1.36, "lower_mark_eV": -2.4, "upper_mark_eV": -0.7}, "O 2p": {"electrons_per_atom": 5.1, "centre_eV": -2.16, "lower_mark_eV": -4.9, "upper_mark_eV": -0.6}}, "shares_within_0.3_eV_of_the_valence_band_top_percent": {"O 2p": 56, "Te 5p": 16, "Te 5s": 12, "Br 4p": 11, "Sr 4d": 2, "the rest": 3}, "shares_within_0.3_eV_of_the_conduction_band_bottom_percent": {"Te 5p": 48, "O 2p": 20, "Sr 4d": 10, "Br 4p": 2, "Te 5s": 1, "the rest": 19}, "shares_of_the_highest_filled_state_percent": {"O 2p": 56, "Te 5p": 16, "Te 5s": 12, "Br 4p": 10, "Sr 4d": 2, "the rest": 3}, "shares_of_the_lowest_empty_state_percent": {"Te 5p": 48, "O 2p": 19, "Sr 4d": 11, "Br 4p": 2, "Te 5s": 1, "the rest": 19}}, "structure": {"cell": {"a": 16.952, "b": 5.713, "c": 11.195, "beta": 106.2}, "sites": [["Sr", "4i", 0.02, 0, 0.1861], ["Sr", "4i", 0.2562, 0, 0.2124], ["Sr", "4i", 0.3323, 0, 0.6068], ["Te", "4i", 0.1231, 0, 0.5712], ["Te", "4i", 0.3972, 0, 0.9442], ["Br", "4i", 0.1795, 0, 0.8996], ["Br", "4i", 0.468, 0, 0.2999], ["O", "4g", 0, 0.2862, 0], ["O", "4i", 0.1044, 0, 0.4], ["O", "8j", 0.1358, 0.27, 0.184], ["O", "8j", 0.2004, 0.2425, 0.6005]], "relaxed_in": "r²SCAN", "starting_structure": "a guess, made by putting other elements into another crystal's structure, and relaxing or resizing it with learned potentials"}, "ground_state": {"method": "r²SCAN", "program": "our DFT code", "energy_above_hull_meV_per_atom": 0, "magnetic_order": "none"}, "run_times": {"this_property": ["Our DFT code, r²SCAN single point with density of states, 2 runs (26 atoms, 75 k-points, 726-point k-mesh for the density of states): 2.5 to 3.1 min each on 16 vCPUs (Intel Xeon).", "Of these, the runs added for the analysis of the shells (methods run: r²SCAN) used 40 vCPU-minutes.", "Of these, the runs added for the analysis of the band edges (methods run: r²SCAN) used 49 vCPU-minutes.", "A calculation may also rest on runs that weren't added for it."]}}